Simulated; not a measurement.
{"property": "nucleation of a metal on a surface: a small cluster, flat against heaped", "metal": "W", "atoms": 5, "substrate": "bare TiN(100)", "series": ["W clusters on bare TiN(100), by the number of atoms", "Clusters of 5 atoms on bare TiN(100), by the metal", "Clusters of 5 W atoms, by the substrate"], "slab": "The slab was cut from the bulk crystal, with 4 atomic layers. The lowest 2 are held at the bulk's places. Its cell has 104 atoms. ", "method": "Plane-wave PAW DFT, with a dipole correction, a 3×3 k-mesh and 0.15 eV of Gaussian smearing, from which the energies are extrapolated to none. r²SCAN+rVV10 (cutoff 510 eV) chose the structures. RPBE (510 eV) and PBEsol (510 eV) relaxed those again wherever they give a value, with no wider search. All are on r²SCAN+rVV10's lattice. In the DFT code each final energy had a search for lower electronic states with collinear spins, which doesn't try every magnetic order. There is no spin–orbit, zero-point or thermal term, and no vibrations were calculated. The free atom is in each method's lowest state, which needn't be the real atom's.", "search": "The learned potentials PET-MAD-S v1.6.0 and PET-OMat-S v1.0.0 (with D3) and a third one relaxed 470 random, grown and altered starts, and any that split or came within 4.3 Å of its periodic image was dropped. r²SCAN+rVV10 at 450 eV on a 2×2 k-mesh shifted off Γ began to relax 18 of their low structures, and went on with 4, of which 2 had the full settings. A potential also chose some of the relaxations' steps, but every structure here ends on DFT's own forces (at most 0.06 eV/Å, or 0.08 in the other relaxed methods).", "definitions": "A cluster is heaped if an atom sits on top of others, or stands over 1.2 Å above one and clearly further from the slab, so an upright one counts. Any other is called flat, and can be tilted, puckered or even three-dimensional. Either may be a saddle. One under which a bond of the slab has parted counts apart, as reacted. Reactions, alloying and defects weren't searched for. But for their difference, the energies are of the lower of flat and heaped, and a positive binding is a gain.", "known_errors": "This method missed our own marks against measurements. In r²SCAN+rVV10, dimers' binding on metals had a median error of 47% (0.09 eV; always guessing the measured median gives 34%), too strong in 6 of 14, with the right sign in 10 of 11 changes over 0.1 eV. Lone atoms' binding, nearly all on metals, had a median error of 26% (0.53 eV; always guessing the measured median gives 15%), too strong in 21 of 26, with the right sign in 48 of 62 changes over 0.1 eV. Whether the flat cluster of six is the lower gave the observed wetting in 50 of 59 pairs, and wrongly said 'wets' in 9 and 'does not wet' in 0, while guessing that metals alone are wetted gets 50. No nitride, silica or passivated face was among these. A search of twice the effort from another seed, on 25 random pairs of this sort, ended over 0.1 eV lower for 8 of 129 structures and as much higher for 1 (by at most 1.2 eV, or 11% of that one's binding against free atoms). It found 6 forms that the first hadn't, and missed 3. With a denser mesh (and a metal one layer thicker) or a wider sheet, the binding per atom of 12 clusters of four against free atoms moved by at most 0.09 eV (2%). Heaped less flat moved by at most 0.11 eV (10% of its mean size), but for one case whose new search missed the lowest heap, by 2.0 eV.", "doubts": ["Some of these results are doubtful; see the notes after them."], "energies_eV": {"heaped less flat, for the whole cluster (positive if flat is lower)": {"r²SCAN+rVV10": -0.76, "RPBE": -0.99, "PBEsol": -0.68}, "binding per atom, against lone adatoms": {"r²SCAN+rVV10": 2.56, "RPBE": 2.51, "PBEsol": 2.68}, "binding of the last atom, against a lone adatom": {"r²SCAN+rVV10": 3.09, "RPBE": 3.23, "PBEsol": 3.13}, "energy per atom over the bulk metal": {"r²SCAN+rVV10": 2.53, "RPBE": 2.36, "PBEsol": 2.42}, "binding per atom, against free atoms": {"r²SCAN+rVV10": 5.82, "RPBE": 5.29, "PBEsol": 6.72}, "binding against two clusters, of 3 and 2 atoms": {"r²SCAN+rVV10": 4.66, "RPBE": 4.47, "PBEsol": 4.5}}, "agreement_on_the_sign": {"heaped less flat, for the whole cluster (positive if flat is lower)": "all 3 methods agree", "binding per atom, against lone adatoms": "all 3 methods agree"}, "structures_in_r²SCAN+rVV10": {"surface_cell_ang": [[10.77, 0.0], [0.0, 10.77]], "flat": {"shape": "planar", "raised_atoms": 0, "distances_between_neighbours_ang": [2.41, 2.45, 2.48, 2.51, 2.62, 3.06], "each_atom's_nearest_in_the_slab_ang": ["N 1.96", "N 1.98", "N 2.04", "N 2.04", "N 1.97"], "heights_over_the_clean_slab's_highest_atom_but_H_ang": [1.79, 1.88, 1.95, 1.96, 1.88], "largest_move_of_a_slab_atom_but_H_ang": 0.19, "bader_charge_e": 0.28, "atoms'_Hirshfeld_moments_muB": [0.2, 0.5, 0.7, 0.7, 0.1], "moment_of_the_cell_muB": 3.0, "work_function_eV": 3.98, "binding_within_the_cluster_lifted_off_and_frozen_eV": 14.09, "binding_of_that_frozen_cluster_to_the_slab_eV": 14.26, "distance_to_its_periodic_image_ang": 4.8, "atoms_from_its_middle_ang": ["W 1.16 0.52 -0.10", "W -2.72 -0.17 -0.01", "W -0.55 -1.31 0.06", "W -1.18 1.68 0.07", "W 3.30 -0.72 -0.01"], "nearest_slab_atoms_ang": ["N 1.20 0.64 -2.06", "N 3.67 -1.02 -1.92", "N -2.97 -0.21 -1.98", "N -1.29 2.29 -1.87", "N -0.47 -1.89 -1.90", "Ti -0.88 0.21 -2.03", "Ti 3.35 1.12 -1.91", "Ti 1.63 -1.57 -1.91", "Ti -2.59 -2.38 -1.97", "Ti 0.85 2.81 -1.97", "Ti -3.45 1.96 -1.97", "Ti -5.04 -0.62 -1.96", "Ti 4.12 -3.17 -2.02"]}, "heaped": {"shape": "three-dimensional", "raised_atoms": 1, "distances_between_neighbours_ang": [2.53, 2.53, 2.53, 2.53, 2.56, 2.56, 2.56, 2.56], "each_atom's_nearest_in_the_slab_ang": ["N 2.00", "N 2.00", "N 2.00", "N 2.00", "Ti 3.76"], "heights_over_the_clean_slab's_highest_atom_but_H_ang": [1.92, 1.92, 1.92, 1.92, 3.68], "largest_move_of_a_slab_atom_but_H_ang": 0.16, "bader_charge_e": 0.36, "atoms'_Hirshfeld_moments_muB": [-0.4, -0.4, 0.4, 0.4, 0.0], "moment_of_the_cell_muB": 0.0, "work_function_eV": 3.79, "binding_within_the_cluster_lifted_off_and_frozen_eV": 17.45, "binding_of_that_frozen_cluster_to_the_slab_eV": 11.66, "distance_to_its_periodic_image_ang": 7.3, "atoms_from_its_middle_ang": ["W -0.36 1.77 -0.35", "W 1.77 0.36 -0.35", "W -1.77 -0.36 -0.35", "W 0.36 -1.77 -0.35", "W 0.00 0.00 1.41"], "nearest_slab_atoms_ang": ["N 0.42 -2.09 -2.33", "N -0.42 2.09 -2.33", "N -2.09 -0.42 -2.33", "N 2.09 0.42 -2.33", "Ti 0.00 0.00 -2.35", "Ti -1.73 -2.60 -2.34", "Ti -2.60 1.73 -2.34", "Ti 2.60 -1.73 -2.34", "Ti 1.73 2.60 -2.34", "Ti 0.85 -4.19 -2.35", "Ti -4.19 -0.85 -2.35", "Ti -0.85 4.19 -2.35", "Ti 4.19 0.85 -2.35"]}}, "lone_adatom": {"binding_against_the_free_atom_eV": {"r²SCAN+rVV10": 3.26, "RPBE": 2.78, "PBEsol": 4.04}, "in_r²SCAN+rVV10": {"each_atom's_nearest_in_the_slab_ang": ["N 1.89"], "heights_over_the_clean_slab's_highest_atom_but_H_ang": [1.73], "largest_move_of_a_slab_atom_but_H_ang": 0.16, "bader_charge_e": -0.21, "atoms'_Hirshfeld_moments_muB": [1.0], "moment_of_the_cell_muB": 0.5, "work_function_eV": 2.8}}, "free_atom's_unpaired_electrons": {"r²SCAN+rVV10": 6.0, "RPBE": 6.0, "PBEsol": 6.0}, "bulk_metal_cohesive_energy_eV": {"r²SCAN+rVV10": 8.35, "RPBE": 7.66, "PBEsol": 9.14}, "clean_slab_in_r²SCAN+rVV10": {"work_function_eV": 2.77}, "other_runs": "Those of the lone adatom, the clean slab and the other references are in this pair's record of two atoms, and each smaller cluster's in its own.", "notes_on_the_results": {"doubts": ["The program questioned the state or energy of the heaped cluster of 4 in r²SCAN+rVV10 (unconfirmed_state), the heaped cluster in r²SCAN+rVV10 (unconfirmed_state) and the heaped cluster in RPBE (unconfirmed_state)."]}, "run_times": ["relaxations with a learned potential, and not DFT, 5 runs (109 atoms): 1 to 18 s each on one shared H100.", "search for a cluster's structures on the learned potential PET-MAD-S v1.6.0 (109 atoms): 581 s on 8 vCPUs (AMD EPYC).", "search for a cluster's structures on the learned potential PET-OMat-S v1.0.0 (109 atoms): 432 s on 8 vCPUs (AMD EPYC).", "r²SCAN+rVV10 points of a first look at a cluster, in the DFT code, 7 runs (109 atoms): 124 to 225 s each on 16 vCPUs (AMD EPYC).", "r²SCAN+rVV10 points of a first look at a cluster (first steps chosen on PET-MAD-S v1.6.0, corrected to them), in the DFT code, 6 runs (109 atoms): 135 to 223 s each on 16 vCPUs (AMD EPYC).", "r²SCAN+rVV10 points of a first look at a cluster (first steps chosen on PET-OMat-S v1.0.0, corrected to them), in the DFT code, 5 runs (109 atoms): 118 to 196 s each on 16 vCPUs (AMD EPYC).", "r²SCAN+rVV10 points that relax a cluster (first steps chosen on PET-MAD-S v1.6.0, corrected to them), in the DFT code, 2 runs (109 atoms): 96 to 160 s each on 16 vCPUs (AMD EPYC).", "r²SCAN+rVV10 points that relax a cluster (first steps chosen on PET-OMat-S v1.0.0, corrected to them), in the DFT code (109 atoms): 476 s on 16 vCPUs (AMD EPYC).", "r²SCAN+rVV10 points that relax a cluster, with the search for lower states (first steps chosen on PET-MAD-S v1.6.0, corrected to them), in the DFT code, 2 runs (109 atoms): 840 to 1,068 s each on 32 vCPUs (AMD EPYC).", "RPBE points that relax a cluster, with the search for lower states (first steps chosen on PET-MAD-S v1.6.0, corrected to them), in the DFT code, 2 runs (109 atoms): 672 to 684 s each on 32 vCPUs (AMD EPYC).", "PBEsol points that relax a cluster, with the search for lower states (first steps chosen on PET-MAD-S v1.6.0, corrected to them), in the DFT code, 2 runs (109 atoms): 585 to 858 s each on 32 vCPUs (Intel Xeon).", "r²SCAN+rVV10 single points of a cluster lifted off its slab, with the search for lower states, in the DFT code, 2 runs (5 atoms): 250 to 366 s each on 8 vCPUs (AMD EPYC)."]}